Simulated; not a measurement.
{"reaction": "WOF4 + AlH(CH3)2 → WH(O)F3 + Al(CH3)2F", "what": "Exchange of ligands in the gas: F on W changes places with H on the Al of AlH(CH3)2.", "about": "One reaction of two uncharged molecules in the gas. The first is a precursor for atomic layer or chemical vapour deposition, a fragment of one or the product of its earlier exchanges, and the other a co-reactant, etchant, by-product or radical that it may meet. Such reactions run where doses overlap, and are only analogues of those on a surface. The reaction was listed by rule, so the same pair may react faster in another way, and its molecules may never have been made. Each is taken as a monomer, though some, such as BH3 and many of Al's, dimerise. Formulas show which atoms are joined, and no multiple bonds.", "method": {"program": "PySCF 2.15.1, in Gaussian basis sets with density fitting. Elements beyond Kr have scalar-relativistic core potentials, and lighter ones no relativity.", "search": "The learned potential OrbMol-v2 searched each molecule's shapes, conformers and spins. It sought the path from random guesses with the bonds half made, and by drawing the free molecules together, and followed each saddle down on both sides. Isomers of one complex are taken to interconvert freely.", "structures": "The lowest few forms of each molecule and the lowest path's saddles were relaxed in ωB97X-D3(BJ), in def2-TZVP with def2-SVP on C and H. So were that path's intermediates, and the reactants' complex and the deepest one where the potential binds them by over 34 kJ/mol, in one whole spin. That functional also gave the harmonic vibrations (by finite differences), the dipoles, the Mayer bond orders and the Hirshfeld charges, whose free atoms are spherical, spin-restricted Hartree–Fock ones. A structure that is marked as repeated is ωB97X-V's instead, as are its vibrations.", "energies": "Single points on those structures in def2-TZVPD, with no counterpoise correction. ωB97M-V is the main method, and each molecule has the spin that is lowest in it. Open shells are unrestricted, and so is a singlet saddle, pair's complex or molecule with a partly filled d shell, where ωB97X-D3(BJ) finds that lower. Those states were tested for stability only in that functional, from which the others start. The d⁰ molecules of Cr, Ru and Os were tested too, unless a doubt says otherwise, but are taken as open shells only where all four functionals prefer that by 8 kJ/mol or more, since exact exchange favours it. Other singlet molecules are restricted and untested. r²SCAN has no exact exchange, and usually puts barriers too low. Spin–orbit coupling is left out, but for the levels of free O, OH and halogen atoms, which are from separate first-order PBE0 runs in our DFT code.", "CCSD(T)": "On restricted Hartree–Fock orbitals with a frozen core, in def2-TZVPP, plus MP2's change on going to def2-QZVPP. It isn't extrapolated to a complete basis. Transition metals' outer s and p shells, and the d shells of Ga to Br and In to I, are correlated in these valence bases with no counterpoise correction, which overbinds their saddles and complexes (by up to 26 kJ/mol, or 39%, in a few tests in MP2).", "thermal_terms": "Ideal gases at 1 bar, of rigid rotors with unscaled harmonic vibrations, each in one conformer. The entropy of modes under about 100 cm⁻¹ is damped by Grimme's formula. All the methods share these terms.", "rates": "Transition-state theory from the free reactants over each saddle, with Eckart's tunnelling. That is in series with their meeting, as hard spheres 5 Å across, and with the products' parting, by detailed balance with such a meeting (or for a single product, with its falling apart at kT/h). They're forward rates, in the limit of high pressure, with any complex in a steady state. An error of 10 kJ/mol changes one eightfold at 300 °C. The shared entropies' error can be tenfold too, and isn't in the spread."}, "known_errors": ["Against measurements on small molecules, ωB97M-V missed three of our five marks. Its reaction enthalpies are off by 7 kJ/mol on average (8%) in 27 cases with no transition metal, which passed, and by 20 (24%) in 14 with one, which missed. Its 16 rates of abstraction are off threefold on average, which passed. Its 12 other rates are off twentyfold, and their changes between like cases by 106%, which missed. The worst are its only two of transition metals: Ti(NMe2)4 with NH3 is ten million times too slow, for no known reason, and Fe(CO)4 with H2, which changes spin, 20,000 times too fast. Its 20 activation energies are off by 7 kJ/mol (42%), which missed. In that order CCSD(T), which lacks that Ti case, is off by 6%, 16%, elevenfold, eightfold and 21%. Four more cases have no calculated rate. Nearly all the rates are of silanes and germanes, and none is of Mo, W, Ru, Rh or Ir, nor of an exchange between centres, a silylation, an addition to an oxo or a transfer of O.", "In 47 random cases with a rate, most of them small, a separate search from other random starts gave one over ten times higher in 1 (2%), by 300,000 times, and over ten times lower in 2.", "DFT refines only the potential's lowest saddle for a stage, unless that fails. "], "molecules": {"WOF4": {"spin": "singlet", "reacting_bonds": ["W–F 1.85 Å, order 1.02"], "charges_e": ["W +1.01"], "dipole_D": 0.39, "symmetry_number": 4}, "AlH(CH3)2": {"spin": "singlet", "reacting_bonds": ["Al–H 1.59 Å, order 0.94"], "charges_e": ["Al +0.55"], "dipole_D": 0.75, "symmetry_number": 2}, "WH(O)F3": {"spin": "singlet", "reacting_bonds": ["W–H 1.71 Å, order 0.94"], "charges_e": ["W +0.90"], "dipole_D": 0.6, "symmetry_number": 1}, "Al(CH3)2F": {"spin": "singlet", "reacting_bonds": ["Al–F 1.67 Å, order 1.06"], "charges_e": ["Al +0.65"], "dipole_D": 1.97, "symmetry_number": 2}}, "reaction_enthalpy_at_298_K_kJ_mol": {"ωB97M-V": -65.0, "PW6B95-D3(BJ)": -63.2, "PBE0-D3(BJ)": -60.5, "r²SCAN-D4": -52.6, "CCSD(T)": -67.1, "range": "14.5 kJ/mol, 24% of their mean size", "signs": "agree"}, "of_which_zero_point_kJ_mol": 4.3, "reaction_entropy_at_298_K_J_mol_K": 18.7, "ωB97M-V_reaction_free_energy_at_1_bar_kJ_mol": {"100 °C": -72.1, "200 °C": -73.9, "300 °C": -75.7, "400 °C": -77.5}, "paths": [{"whole_spin": "singlet", "tries": 64, "path": "The lowest found. A lower one may exist.", "stages": [{"no_barrier": "On the potential the free reactants can fall together into an intermediate with both the old and the new bonds with no barrier. ωB97X-D3(BJ) single points at 23 places on that approach, from +1 to -134 kJ/mol over those molecules in their lowest spins, show none over 4 kJ/mol, though one between two of them wouldn't show, and that functional and basis tend to bind more than ωB97M-V does."}, {"no_barrier": "On the potential the free products can fall together into an intermediate with both the old and the new bonds with no barrier. ωB97X-D3(BJ) single points at 16 places on that approach, from +2 to -102 kJ/mol over those molecules in their lowest spins, show none over 4 kJ/mol, though one between two of them wouldn't show, and that functional and basis tend to bind more than ωB97M-V does."}]}], "rates": {"no_saddle": "The methods enter only by the reaction's free energy, so their agreement says nothing of the rate's error.", "°C": [100, 200, 300, 400], "log10_rate_constant_cm3_per_molecule_and_s": {"hard spheres": [-9.5, -9.4, -9.4, -9.4]}, "ωB97M-V_log10_chance_per_collision": [0.0, 0.0, 0.0, 0.0], "ωB97M-V_limited_at_300_°C_by": "the reactants' meeting, so this is only a ceiling, and the need to line up can make the real rate far lower"}, "run_times": ["search over shapes, conformers and spins, with the learned potential OrbMol-v2, 4 runs (6 to 10 atoms): 15 to 19 s each on 4 vCPUs (AMD EPYC).", "ωB97X-D3(BJ) relaxations and vibrations, and single points in four functionals, in PySCF, 2 runs (6 atoms): 139 to 185 s each on 8 vCPUs (AMD EPYC, Intel Xeon).", "ωB97X-D3(BJ) relaxations and vibrations, and single points in four functionals, in PySCF, 2 runs (10 atoms): 106 to 127 s each on 4 vCPUs (AMD EPYC).", "search for a reaction's path, with the learned potential OrbMol-v2 (16 atoms): 312 s on 16 vCPUs (Intel Xeon).", "ωB97X-D3(BJ) single points along a path, in PySCF, 2 runs (16 atoms): 189 to 365 s each on 16 vCPUs (AMD EPYC).", "ωB97X-D3(BJ) relaxation of a complex, its vibrations, and single points in four functionals, in PySCF, 3 runs (16 atoms): 829 to 1,186 s each on 16 vCPUs (AMD EPYC, Intel Xeon).", "ωB97X-V relaxation of a complex, its vibrations, and single points in four functionals, in PySCF, 2 runs (16 atoms): 1,385 to 1,597 s each on 32 vCPUs (AMD EPYC, Intel Xeon).", "CCSD(T) in a triple-zeta basis, and MP2 in that and a quadruple-zeta one, in PySCF, 3 runs (6 to 10 atoms): 176 to 486 s each on 8 vCPUs (AMD EPYC).", "CCSD(T) in a triple-zeta basis, and MP2 in that and a quadruple-zeta one, in PySCF (10 atoms): 158 s on 4 vCPUs (AMD EPYC)."]}